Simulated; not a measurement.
{"formula": "Tc2O3Br4", "space_group": "C2/m", "property": "magnetic ordering temperature, exchange couplings and magnons", "method": {"name": "r²SCAN linear response, with a classical Monte Carlo", "program": "The DFT code and UppASD 6.0.2"}, "notes": ["These values belong to the calculated collinear order, which may well not be the real one, and another order would have others.", "The spins are turned slightly, with all the electrons free to relax, and the energy is mapped on E = −Σ J e·e over pairs of unit vectors, so a positive J favours parallel spins.", "The Curie–Weiss temperature is much rougher than an ordering temperature, and can have the wrong sign where couplings compete.", "A coupling's neighbours are the number of such pairs that an atom of its first site has, on average.", "An element's sites are numbered as they come in the structure.", "The remaining notes are on the crystal's structure and ground state.", "Without a U, r²SCAN+rVV10 can turn an insulating oxide or halide with moments into a metal.", "r²SCAN+rVV10 can give a metal moments that are too large, or that the real one lacks, and can choose the wrong order."], "caution": "Some of these results are doubtful; see the notes after them.", "structure": {"cell": {"a": 15.984, "b": 3.701, "c": 6.851, "beta": 99.81}, "sites": [["Tc", "4i", 0.0496, 0, 0.2604], ["O", "2a", 0, 0, 0], ["O", "4i", 0.4512, 0, 0.7281], ["Br", "4i", 0.1014, 0, 0.6417], ["Br", "4i", 0.1968, 0, 0.2106]], "relaxed_in": "r²SCAN+rVV10", "starting_structure": "a guess, made by putting other elements into another crystal's structure, and relaxing or resizing it with learned potentials"}, "values": {"neel_temperature_K": 178, "mean_field_temperature_K": 604, "curie_weiss_temperature_K": -31, "model_keeps_the_order": true, "magnon_bandwidth_meV": 199, "mean_spins_with_what_they_induce_μB": {"Tc": 1.35}, "chief_couplings": [{"pair": "Tc–Tc", "distance_Å": 3.65, "neighbours": 1, "spins": "opposed", "J_meV": -108.6}, {"pair": "Tc–Tc", "distance_Å": 3.7, "neighbours": 2, "spins": "parallel", "J_meV": 7.3}, {"pair": "Tc–Tc", "distance_Å": 3.88, "neighbours": 1, "spins": "opposed", "J_meV": -1.8}, {"pair": "Tc–Tc", "distance_Å": 5.2, "neighbours": 2, "spins": "opposed", "J_meV": -9.3}, {"pair": "Tc–Tc", "distance_Å": 7.4, "neighbours": 2, "spins": "parallel", "J_meV": 17.2}, {"pair": "Tc–Tc", "distance_Å": 8.25, "neighbours": 2, "spins": "opposed", "J_meV": 17.1}, {"pair": "Tc–Tc", "distance_Å": 11.09, "neighbours": 2, "spins": "parallel", "J_meV": 5.1}, {"pair": "Tc–Tc", "distance_Å": 11.09, "neighbours": 4, "spins": "parallel", "J_meV": 0.0}, {"pair": "Tc–Tc", "distance_Å": 15.25, "neighbours": 2, "spins": "opposed", "J_meV": 7.8}]}, "ground_state": {"method": "r²SCAN+rVV10", "program": "dft", "energy_above_hull_meV_per_atom": 18, "magnetic_order": "antiferromagnetic"}, "notes_on_the_results": {"notes": ["An oxide or a halide without a gap is often a false metal, whose couplings can be far from the real crystal's.", "In this calculation it is a metal. The moment on Br2 (0.21 μB) counts as induced, and not as a spin. Induced moments are by Hirshfeld's partitioning.", "All of one atom's couplings add up to: Tc +156 meV. In such a sum each counts as positive where it favours this order. The model fades them out between 12 and 24 Å, and each sum is of the faded ones, though the chief couplings are given whole. In the model, parallel spins lie 82 meV per spin above this order, with the structure held.", "In the model this order is stable against every small turn, so no spiral, canting or other order lies lower.", "The magnons are from linear spin-wave theory without anisotropy, and long waves travel at 64 km/s in the fastest direction and 15 in the slowest. But the long waves depend too much on distant couplings for that to be given as a value. The higher magnons would be broadened by the electrons' spin flips.", "The response is on a k-mesh of 468 points, with a smearing of 0.1 eV.", "A metal's distant couplings converge slowly. In our test on 142 metals of up to 16 atoms, by the force theorem, a k-mesh 1.5 times as fine, with the couplings faded out by 36 Å, changed the mean-field temperature by a median 1%. It changed those stiffnesses and magnon speeds that we would give as values by a median 3%, and one in ten by over 14%, and it reversed the order's stability against small turns in 9 of the metals.", "The remaining notes are on the crystal's structure and ground state.", "The crystal's relaxation began in space group P-1 with 9 atoms in the primitive cell, and ended within 0.03 Å of the higher symmetry of space group C2/m."]}, "run_times": {"this_property": ["r²SCAN single point (9 atoms, 72 k-points, spin-polarised, light settings): 18 s on 4 vCPUs (Intel Xeon).", "r²SCAN single point with exchange couplings (9 atoms, 468 k-points, spin-polarised): 11 min on 16 vCPUs (Intel Xeon).", "UppASD, classical Heisenberg Monte Carlo temperature scan with the model's ground state and spin waves (2 spins and 575 couplings per cell, supercells of some thousands of spins): 5.0 min on 2 vCPUs (AMD EPYC).", "Together these used 3.1 vCPU-hours."]}}